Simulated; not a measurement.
{"property": "local vibrational modes of a defect", "host": "SiGe, ordered as zinc blende (the real alloy is random)", "formula": "SiGe", "defect": "P on a site of Ge paired with an interstitial H", "symbol": "P_Ge–H_i", "charge": "0", "space_group_of_the_host": "F-43m", "series": ["Local modes of an interstitial H paired with another defect, in SiGe, ordered as zinc blende (the real alloy is random)", "Local modes of P_Ge–H_i in SiGe, ordered as zinc blende (the real alloy is random), by charge", "Local modes of P_Ge–H_i(0) across hosts"], "method": "Every value is calculated by DFT, and not measured, in the plane-wave PAW program VASP 6.6.1, and is in the meta-GGA r²SCAN unless it's under another method's name. The cell has 64 sites, on the lattice of r²SCAN in our DFT code, with a shifted 2×2×2 k-mesh, a cutoff of 500 eV and the PAW files Ge_d, H_GW, P_GW and Si. Each run began with a rough one in PBEsol. The form and spin that it starts from were the lowest at this charge in HSE06, in a search of many sites, shapes and spins in our DFT code, on an earlier build, in which this charge is stable for some Fermi levels. That leaves out states whose carrier spreads into the host's bands. Such a search misses a lower form in about 4% of cases. r²SCAN relaxed that start, and moved each light atom (H#1 and P#2) by ±0.02 Å along three axes. The other force constants began as the perfect supercell's in r²SCAN, with guessed springs for new bonds. Those that a local mode needs were then calculated, by further moves along it, until at least 95% of it lay along calculated moves. That analysis is by our own code. To compare methods, r²SCAN, the screened hybrid HSE06 and the GGAs PBEsol and RPBE were each set to relax the defect in a cell of 64 sites with one k-point, and to move it there along the highest of those modes, up to three (only the highest of a degenerate set), allowing for a small change in their shape. All keep that one lattice. Each method's own would change its values. A stretch's anharmonic levels solve Schrödinger's equation on r²SCAN's curve along that mode alone. That leaves out its coupling to bends, rotation and the neighbours' own motion, which matters most for H between two atoms or in a strong hydrogen bond. There is no dispersion term, spin–orbit coupling, temperature or zero-point expansion of the lattice.", "lab_check": "For modes of H, r²SCAN passed a check against 43 measured lines, mostly stretches, in Si, Ge, III–V and II–VI compounds and oxides. Taking the anharmonic fundamental where one is given, it was 3.3% off on average and 12% at worst, and its changes between defects in one host were 15% off, with the right sign in all 61 that were over 3%. Ten of those stretches have only a harmonic value, which was 5% too high on average. With the same anharmonic shifts, HSE06 was about 4% off (mostly too high), PBEsol 6% (mostly too low) and RPBE 3%. For modes of heavier atoms, r²SCAN passed a check against 45 measured lines in semiconductors, with none in an oxide. It found no mode for one. Its harmonic values of the rest were 2.0% off on average and 9% at worst, and its changes between defects in one host were 8% off, with the right sign in 269 of the 270 that were over 3%. HSE06 was about 2% off, and PBEsol and RPBE 3 to 4% too low. Over both H and heavier atoms, 45 isotope shifts were 4.6% off. Most of the measured lines were read in abstracts, reviews and tables, and no mode in a gap of the host's bands was among them.", "known_error": "No larger cell was tried in this host. In silicon, a cell of this size with this k-mesh mostly gave wavenumbers up to 3% lower than one of 216 sites, and another structure for H beside Pt or Ag. Harder PAW files at 950 eV changed 115 defects' modes by 0.5% on average and 7% at most. Moving every atom changed three defects' by at most 0.2%. A mode near a band's edge can count as local in one cell and not in another, and one can be missed if it's weakly localised, above all in a gap, or if it lies mostly on a displaced neighbour. Under 1,000 cm⁻¹ HSE06's values, which come from its forces, are now and then rough. ", "definitions": "A local mode here lies outside the perfect crystal's phonon bands (over 1% above their top, or in a gap and 2.5% clear of them), and has at least 30% of its kinetic energy on the light atoms and their neighbours. The defect's other atoms may have modes of their own, which are given apart, and only where they were calculated and lie over 2% above the bands. The point group is that of the atoms within about 3 Å of the defect, to 0.05 Å. Modes that it makes degenerate are given as one, at their mean, since the cell's shape and its k-points can split them, and can lower the point group too. Wavenumbers are harmonic unless they're called anharmonic, and are for each element's commonest isotope. Whether a mode shows in infrared absorption or Raman scattering isn't calculated. A light atom's force constants and own wavenumbers are with every other atom held, along its three principal axes, and aren't lines of a spectrum. Its quartiles are those of the wavenumbers among which its kinetic energy along that axis is shared once all atoms move. Inside the host's bands these are rough, since they rest mostly on the perfect crystal's force constants, and are no sharp lines. A small v is a vacancy.", "notes": ["The perfect host's force constants were calculated with the PAW file Ge_d_GW in place of Ge_d."], "structure_in_r²SCAN": {"shape": "One H lies between the sites, with 1 Si at 1.54 Å. One P lies on a 4-fold site of Ge, with 3 Si at 2.32 Å. Those two atoms are 4.55 Å apart.", "point_group": "C3v", "atoms_Å": {"H#1": "0.000 0.000 0.000", "P#2": "2.626 2.625 -2.625", "Si#3": "0.887 0.887 -0.887", "Si#4": "3.996 3.996 -1.355", "Si#5": "1.356 3.995 -3.996", "Si#6": "3.996 1.355 -3.996", "Ge#7": "2.729 -0.168 0.168"}, "largest_force_left_eV/Å": 0.007}, "electrons_in_r²SCAN": {"net_spin_μB": 0, "least_gap_within_one_spin_at_the_k_point_eV": 1.41, "energies_of_other_net_spins_above_it_unrelaxed_with_64_sites_and_one_k_point_eV": {"2 μB": 1.34}}, "top_of_the_host's_phonon_bands_in_r²SCAN": "416 cm⁻¹, from the force constants of a perfect cell of 216 sites.", "local_modes": [{"r²SCAN_wavenumber_cm⁻¹": 1855, "degeneracy": 1, "lies": "346% above the host's phonon bands", "motion": "It mainly stretches Si#3–H#1.", "shares_of_its_kinetic_energy": {"H#1": 0.97, "Si#3": 0.03}, "moves_for_a_longest_of_1": {"H#1": "-0.58 -0.58 0.58"}, "changes_of_bonds_with_those_moves": {"H#1–Si#3": 1.03}, "direction_of_H#1's_move": "0° from a ⟨111⟩ direction", "isotopes_in_r²SCAN": [{"change": "D in place of H at H#1", "wavenumber_cm⁻¹": 1329, "shift_cm⁻¹": -525.6, "ratio_of_H's_to_D's": 1.395}, {"change": "³⁰Si in place of ²⁸Si at Si#3", "wavenumber_cm⁻¹": 1853, "shift_cm⁻¹": -1.6}], "anharmonic_in_r²SCAN": {"fundamental_cm⁻¹": 1761, "change_from_the_harmonic_%": -5.0, "first_overtone_cm⁻¹": 3433, "fundamental_with_D_cm⁻¹": 1281, "ratio_of_H's_to_D's": 1.375, "change_in_Si#3–H#1_in_Å_and_energy_in_eV": ["-0.348 1.398", "-0.174 0.254", "0.000 0.000", "0.174 0.139", "0.348 0.430", "0.522 0.761"], "notes": ["Of the terms that are left out, the neighbours' giving way to its mean pull would by itself lower it by roughly 2%."]}, "by_method_with_64_sites_and_one_k_point_cm⁻¹": {"r²SCAN": 1843, "HSE06": 1839, "PBEsol": 1646, "RPBE": 1708}, "methods'_range_as_%_of_their_mean": 11.2}, {"r²SCAN_wavenumber_cm⁻¹": 819, "degeneracy": 2, "split_in_this_cell_into_cm⁻¹": [822, 815], "lies": "97% above the host's phonon bands", "motion": "H#1 moves across its bond to Si#3: a bend, or wag.", "shares_of_its_kinetic_energy": {"H#1": 0.99}, "isotopes_in_r²SCAN": [{"change": "D in place of H at H#1", "wavenumber_cm⁻¹": 584, "shift_cm⁻¹": -234.4, "ratio_of_H's_to_D's": 1.401}], "by_method_with_64_sites_and_one_k_point_cm⁻¹": {"r²SCAN": 789, "HSE06": 804, "PBEsol": 723, "RPBE": 745}, "methods'_range_as_%_of_their_mean": 10.6}, {"r²SCAN_wavenumber_cm⁻¹": 436, "degeneracy": 2, "split_in_this_cell_into_cm⁻¹": [436, 436], "lies": "5% above the host's phonon bands", "shares_of_its_kinetic_energy": {"Si#3": 0.34, "P#2": 0.17, "Si#6": 0.08, "Si#4": 0.07, "Si#5": 0.07, "Ge#7": 0.04}, "by_method_with_64_sites_and_one_k_point_cm⁻¹": {"r²SCAN": 442, "HSE06": 451, "PBEsol": 430, "RPBE": 439}, "methods'_range_as_%_of_their_mean": 4.7}, {"r²SCAN_wavenumber_cm⁻¹": 430, "degeneracy": 2, "split_in_this_cell_into_cm⁻¹": [430, 430], "lies": "3% above the host's phonon bands", "shares_of_its_kinetic_energy": {"Si#3": 0.32, "P#2": 0.16, "Si#6": 0.1, "Si#4": 0.1, "Si#5": 0.09, "Ge#7": 0.03}}], "light_atoms_in_r²SCAN": [{"atom": "H#1", "neighbours_Å": {"Si#3": 1.536}, "principal_axes": [{"axis": "-0.58 -0.58 0.58", "force_constant_eV/Å²": 12.4, "own_wavenumber_cm⁻¹": 1831, "quartiles_cm⁻¹": [1850, 1850, 1850]}, {"axis": "-0.79 0.57 -0.23", "force_constant_eV/Å²": 2.47, "own_wavenumber_cm⁻¹": 817, "quartiles_cm⁻¹": [820, 820, 820]}, {"axis": "0.20 0.59 0.79", "force_constant_eV/Å²": 2.44, "own_wavenumber_cm⁻¹": 811, "quartiles_cm⁻¹": [820, 820, 820]}], "harmonic_zero_point_energy_saved_by_D_meV": 62}, {"atom": "P#2", "neighbours_Å": {"Si#4": 2.317, "Si#6": 2.317, "Si#5": 2.317}, "principal_axes": [{"axis": "0.07 0.67 0.74", "force_constant_eV/Å²": 12.0, "own_wavenumber_cm⁻¹": 324, "quartiles_cm⁻¹": [220, 250, 430]}, {"axis": "0.81 -0.47 0.35", "force_constant_eV/Å²": 11.9, "own_wavenumber_cm⁻¹": 324, "quartiles_cm⁻¹": [220, 250, 430]}, {"axis": "0.58 0.58 -0.58", "force_constant_eV/Å²": 6.71, "own_wavenumber_cm⁻¹": 243, "quartiles_cm⁻¹": [180, 210, 240]}]}], "bonds_by_method_with_64_sites_and_one_k_point_Å": {"H#1–Si#3": {"r²SCAN": 1.54, "HSE06": 1.545, "PBEsol": 1.587, "RPBE": 1.57}, "mean from P#2 to Si#4, Si#6 and Si#5": {"r²SCAN": 2.316, "HSE06": 2.313, "PBEsol": 2.325, "RPBE": 2.321}}, "host_crystal": {"primitive_cell_Å": ["2.7734 -2.7734 0.0000", "-2.7734 0.0000 -2.7734", "2.7734 2.7734 0.0000"], "supercell_matrices": {"64 sites": [[2, 4, 2], [2, 0, 2], [2, 0, -2]]}}, "run_times": ["r²SCAN relaxation, force constants and local modes, in VASP, in the small cell, on a 2×2×2 k-mesh (65 atoms): 7,087 s on 32 vCPUs (AMD EPYC).", "r²SCAN relaxation and displacements, in VASP, in the small cell (65 atoms): 696 s on 16 vCPUs (AMD EPYC).", "HSE06 relaxation and displacements, in VASP, in the small cell (65 atoms): 2,390 s on 32 vCPUs (AMD EPYC).", "PBEsol relaxation and displacements, in VASP, in the small cell (65 atoms): 826 s on 16 vCPUs (AMD EPYC).", "RPBE relaxation and displacements, in VASP, in the small cell (65 atoms): 310 s on 16 vCPUs (Intel Xeon).", "r²SCAN single point at another spin, in VASP, in the small cell (65 atoms): 153 s on 16 vCPUs (AMD EPYC)."]}